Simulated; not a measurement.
{"formula": "PtI2Cl2", "space_group": "Cmmm", "property": "orbital make-up of the electronic states", "method": {"name": "r²SCAN+rVV10, with Löwdin's projections of the states", "program": "our DFT code", "known_error": "In our tests on 61 crystals, our DFT code and VASP agreed within 0.05 eV on a centre and 1 point on a share nine times in ten, but another choice of orbitals often changes a share by 10 to 60% of itself, and typically moves a centre by 0.1 eV, or by 0.3 for an early metal's d and 0.7 for a metal's p."}, "notes": ["Our DFT code projects the states on free atoms' orbitals, made orthogonal by Löwdin's method, and our own script averages over energy, so counts and shares are approximate.", "A shell's centre is the mean energy of the middle 80% of its filled states, over all its element's atoms, and its marks are the means around their 10% and 90% points. Its count includes its share of the bonds, so a formally empty shell has one too.", "Energies are from the valence-band top, and states are counted down to −12 eV, or −17 for I 5p and Cl 3p. A shell may have gaps between its marks, so its centre is a mean and needn't be a level. Weight in a distant band can pull a mark far out, and the centre too.", "The shares of the highest filled and the lowest empty state are means over any states that are degenerate with them. Those within 0.3 eV can differ, since a flatter band nearby can outweigh that state.", "The rest of the states lies in shells that aren't named, such as most elements' outer s, or in no orbital, as between the atoms. Most metals' empty p shells aren't projected on, so their neighbours' counts and shares take in part of that weight.", "These states are calculated without spin–orbit coupling, which would split I 5p and Pt 5d."], "caution": "The crystal's structure or ground state is in some doubt; see the notes after the results.", "structure": {"cell": {"a": 8.014, "b": 8.788, "c": 3.946}, "sites": [["Pt", "2a", 0, 0, 0], ["I", "4j", 0, 0.2055, 0.5], ["Cl", "4g", 0.2924, 0, 0]], "relaxed_in": "r²SCAN+rVV10", "starting_structure": "a guess, made by putting other elements into another crystal's structure, and relaxing or resizing it with learned potentials"}, "values": {"filled_shells": {"Pt 5d": {"electrons_per_atom": 8.3, "centre_eV": -4.08, "lower_mark_eV": -5.5, "upper_mark_eV": -1.4}, "I 5p": {"electrons_per_atom": 4.9, "centre_eV": -2.64, "lower_mark_eV": -5.5, "upper_mark_eV": -0.5}, "Cl 3p": {"electrons_per_atom": 5.4, "centre_eV": -2.41, "lower_mark_eV": -5.2, "upper_mark_eV": -0.8}}, "shares_within_0.3_eV_of_the_valence_band_top_percent": {"I 5p": 75, "Pt 5d": 16, "Cl 3p": 9}, "shares_within_0.3_eV_of_the_conduction_band_bottom_percent": {"I 5p": 50, "Pt 5d": 34, "Cl 3p": 10, "the rest": 6}, "shares_of_the_highest_filled_state_percent": {"I 5p": 71, "Pt 5d": 21, "Cl 3p": 8}, "shares_of_the_lowest_empty_state_percent": {"I 5p": 52, "Pt 5d": 36, "Cl 3p": 6, "the rest": 6}}, "ground_state": {"method": "r²SCAN+rVV10", "program": "our DFT code", "energy_above_hull_meV_per_atom": 0, "magnetic_order": "none"}, "notes_on_the_results": {"notes": ["The remaining notes are on the crystal's structure and ground state.", "In r²SCAN+rVV10, a gap as narrow as this crystal's is often half the real one, or less."]}, "run_times": {"this_property": ["Our DFT code, r²SCAN+rVV10 single point with density of states (5 atoms, 200 k-points, 1,400-point k-mesh for the density of states): 14 s on 16 vCPUs (Intel Xeon)."]}}